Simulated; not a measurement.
{"series": "Thermal ALD on Al₃Sc(111) with Al(C2H5)3", "what_changes": "the metal's precursor", "about": "These values are gathered from the members' own records, and the series may have further members that aren't given here. A pair of members is compared in the methods that have both. The methods disagree on it if two put it in opposite orders, each by more than any stated margin, and it's otherwise too close to tell if one is within that margin. Signs are counted likewise. A percentage is null where the mean size is within the margin. Agreement between methods doesn't show that they're right.", "quantities": [{"quantity": "the lowest temperature at which the precursor by itself goes on depositing its metal, or a carbide, nitride, oxide or phosphide of it, in K", "methods_and_checks": ["Our own mean-field simulations of thermal ALD on one face of the film, every 25 °C from 50 to 650 °C, with rate constants from plane-wave DFT: rev-vdW-DF2's structures and vibrations, and each functional's single points. Doses are 10 Pa of the precursor for 2 s and 100 Pa of each co-reactant for 10 s. optB88-vdW is close kin to rev-vdW-DF2, and RPBE has no dispersion, which can give a molecule a false barrier to landing. The model has only the film's own surface and buries free carbon only where a quantity says so, so it can miss the decomposition that ends a real window. It assumes that by-products never return, so that an uphill cycle can run, that a dose of Si or B limits itself, and that just one layer of a compound film can react in a cycle, and mixes freely. It also assumes that H and a co-reactant's own species don't crowd the precursor's, though in DFT's layers they do. Many windows rest on that, so a note gives rev-vdW-DF2's value with shared crowding where it differs. Each cycle has its own list of steps, whose choice can change a carbon-bearing precursor's growth hundreds of times, and decide whether there is any. A full layer can jam, since a step's products need their whole size in it, which can give a false lack of growth. Growth can be very sensitive to those sizes: making one residue 7% smaller cut one cycle's a hundredfold, and giving fragments that differ only in H their own sizes, in place of one, moved some onsets by over 200 K, in several functionals alike. Growth counts as the film's where it's near its composition, the precursor doesn't go on depositing with its residues, and no one foreign solid stays favoured, with over one atom a nm² of its foreign elements on the face, through all the doses (in unlimited growth, the precursor's) of the last cycle, or of most of the last ones where they swing. One usually is after some dose, so a real film may be impure. Growth doesn't count as self-limited where a longer dose of the precursor, or of a co-reactant with Al or Zn, was found to raise the deposit steeply, to several layers. All four functionals put every checked deposition from a halide, a carbonyl or RuO4 too far uphill, by about half of its enthalpy's mean size, so a lack of growth, or etching, may be false even where they agree. This model missed our pass mark against published processes (70% of each outcome right, and temperatures within 50 K, better than guessing their median and 75% in order). So did an earlier version, whose cases guided its changes. It ran at its own doses, on flat faces, and is fitted to no case, but wasn't built blind to any. Growth counted, self-limited or not, at any temperature that the paper tried, unless one foreign solid stayed favoured. The figures are rev-vdW-DF2's. Its new cases are too few for a pass. Of 6 processes that grew the metal, it grew it in 3, but all of those are just old cases with one more dose. In 6 that grew an oxide or a nitride, it grew no metal, but nothing else either. For 7 precursors, its temperatures of decomposition were a mean 219 K from the published ones (42% of the absolute temperature; +162 K with its sign), or 120 K (23%; +40 K) if their carbon can become graphite, against 85 K for guessing their median. Many of the published ones are only upper bounds, and one is disputed. On the old cases, which are no test of the changes, it grew the metal in 19 of the 24 that did (RPBE in 4, and rev-vdW-DF2 in 2 if every adsorbate crowds every other), and wrongly in 3 of the 11 that didn't. It was off by 78 K (16%; +58 K) in 18 lowest reported temperatures of growth, against 47 K for guessing, and by 267 K (50%; +255 K) in 8 of decomposition, or 126 K (24%; +37 K) with graphite, against 86 K. Temperatures outside 50 to 650 °C count as those ends, and without graphite 9 of the 15 precursors didn't decompose below 650 °C. Most of the processes that grew the metal burn the ligands of Ru, Rh or Ir, and none confirms the model's growth from a chloride, or of a silicide or an aluminide. The model also missed our pass mark on published processes for Co, Cu, Ni, Pt, W and four nitrides, with no silicide or aluminide among them. They were listed beforehand, but the model was then changed after runs on closely related cycles, and a few weren't calculated. In rev-vdW-DF2 it grew the metal in 13 of 15 that did (7 if every adsorbate crowds every other, and 4 in RPBE), though two of those were only a Cu precursor's own decomposition. The count stayed at 13 until more of nitrogen's steps were added, which made it 14, but that came after these results had been seen, so the gain is no test. It grew the metal in just 2 of 12 more that had been set aside as poorer tests. It grew a conducting nitride in 2 of 10 that did, and only from 450 °C. Of 28 that gave an oxide, another nitride or nothing, it wrongly grew the conductor in 11 (4 with that crowding), and nothing in 14. With O₂ or O₃ as the only co-reactant, all 12 processes of Co, Cu, Ni and W really gave oxides, but it gave the metal in 7. It was off by a mean 122 K (23% of the absolute temperature; +89 K with its sign) in 11 lowest reported temperatures of growth, most of all on the nitrides, against 79 K for guessing their median. In 11 temperatures of decomposition, many only bounds and none on Cu or Ni, it was off by 264 K (51%; +264 K), or 135 K (26%; +84 K) with graphite, against 66 K. Those figures count as 650 °C the 2 that didn't grow below that, and the 7 that didn't decompose (1 with graphite)."], "members": [{"member": "Sc(Me-amd)3", "note": "No temperature can be given in rev-vdW-DF2, r²SCAN+rVV10, optB88-vdW and RPBE. As the precursor lands, a ligand already lets go of much of its hold on the metal, so its binding includes that, and its first barriers aren't those of the whole molecule. Whether a search finds such a form is partly chance, and can make similar precursors' binding differ by over 2 eV. The precursor's carbon has no sink in the model's main runs, so any that stays shuts the face, and limits the growth by assumption. A lack of deposition by the precursor alone, or a window's upper end, is therefore no sign that it's stable. In the other limit, if its carbon can also become graphite with no barrier, which may be too easy, the precursor alone first goes on depositing at 625 °C in rev-vdW-DF2. Only bare C atoms and chains become graphite, so any other fragments can jam the face, and delay that by over 100 K."}, {"member": "Sc(Me-amd)Cp2", "note": "No temperature can be given in rev-vdW-DF2, r²SCAN+rVV10, optB88-vdW and RPBE. The precursor's carbon has no sink in the model's main runs, so any that stays shuts the face, and limits the growth by assumption. A lack of deposition by the precursor alone, or a window's upper end, is therefore no sign that it's stable. In the other limit, if its carbon can also become graphite with no barrier, which may be too easy, the precursor alone first goes on depositing at 575 °C in rev-vdW-DF2. Only bare C atoms and chains become graphite, so any other fragments can jam the face, and delay that by over 100 K."}, {"member": "Sc(MeCp)3", "note": "No temperature can be given in rev-vdW-DF2, r²SCAN+rVV10 and RPBE. With shared crowding, 673 K. Any metal from the precursor by itself grows at this compound face's rates, though it would soon cover the face, so such growth may be false. As the precursor lands, a ligand already lets go of much of its hold on the metal, so its binding includes that, and its first barriers aren't those of the whole molecule. Whether a search finds such a form is partly chance, and can make similar precursors' binding differ by over 2 eV. The precursor's carbon has no sink in the model's main runs, so any that stays shuts the face, and limits the growth by assumption. A lack of deposition by the precursor alone, or a window's upper end, is therefore no sign that it's stable. In the other limit, if its carbon can also become graphite with no barrier, which may be too easy, the precursor alone first goes on depositing at 375 °C in rev-vdW-DF2. Only bare C atoms and chains become graphite, so any other fragments can jam the face, and delay that by over 100 K.", "optB88-vdW": 698.0}, {"member": "Sc(N(CH3)2)3", "note": "No temperature can be given in rev-vdW-DF2, r²SCAN+rVV10 and optB88-vdW. With shared crowding, 823 K. Any metal from the precursor by itself grows at this compound face's rates, though it would soon cover the face, so such growth may be false. The precursor's carbon has no sink in the model's main runs, so any that stays shuts the face, and limits the growth by assumption. A lack of deposition by the precursor alone, or a window's upper end, is therefore no sign that it's stable. In the other limit, if its carbon can also become graphite with no barrier, which may be too easy, the precursor alone first goes on depositing at 550 °C in rev-vdW-DF2. Only bare C atoms and chains become graphite, so any other fragments can jam the face, and delay that by over 100 K.", "RPBE": 473.0}, {"member": "Sc(acac)3", "note": "No temperature can be given in rev-vdW-DF2, r²SCAN+rVV10, optB88-vdW and RPBE. The precursor's carbon has no sink in the model's main runs, so any that stays shuts the face, and limits the growth by assumption. A lack of deposition by the precursor alone, or a window's upper end, is therefore no sign that it's stable. In the other limit, if its carbon can also become graphite with no barrier, which may be too easy, the precursor alone still stops up to 650 °C in rev-vdW-DF2. Other residues, or fragments that don't reach bare C, can still shut the face, so that is no sign of stability either."}, {"member": "ScBr3", "note": "None up to 923 K in rev-vdW-DF2, r²SCAN+rVV10, optB88-vdW and RPBE. In rev-vdW-DF2 ScBr3's dose is over 10,000 times its vapour pressure at 50 to 325 °C, so it would probably just condense there. The model doesn't let it, so any growth there may be false."}, {"member": "ScCl3", "note": "None up to 923 K in rev-vdW-DF2, r²SCAN+rVV10, optB88-vdW and RPBE. In rev-vdW-DF2 ScCl3's dose is over 10,000 times its vapour pressure at 50 to 350 °C, so it would probably just condense there. The model doesn't let it, so any growth there may be false."}, {"member": "ScCp2Cl", "note": "No temperature can be given in rev-vdW-DF2, r²SCAN+rVV10, optB88-vdW and RPBE. The precursor's carbon has no sink in the model's main runs, so any that stays shuts the face, and limits the growth by assumption. A lack of deposition by the precursor alone, or a window's upper end, is therefore no sign that it's stable. In the other limit, if its carbon can also become graphite with no barrier, which may be too easy, the precursor alone first goes on depositing at 350 °C in rev-vdW-DF2. Only bare C atoms and chains become graphite, so any other fragments can jam the face, and delay that by over 100 K."}, {"member": "ScCp3", "note": "No temperature can be given in rev-vdW-DF2, r²SCAN+rVV10, optB88-vdW and RPBE. As the precursor lands, a ligand already lets go of much of its hold on the metal, so its binding includes that, and its first barriers aren't those of the whole molecule. Whether a search finds such a form is partly chance, and can make similar precursors' binding differ by over 2 eV. The precursor's carbon has no sink in the model's main runs, so any that stays shuts the face, and limits the growth by assumption. A lack of deposition by the precursor alone, or a window's upper end, is therefore no sign that it's stable. In the other limit, if its carbon can also become graphite with no barrier, which may be too easy, the precursor alone first goes on depositing at 350 °C in rev-vdW-DF2. Only bare C atoms and chains become graphite, so any other fragments can jam the face, and delay that by over 100 K."}, {"member": "ScI3", "note": "None up to 923 K in rev-vdW-DF2, r²SCAN+rVV10, optB88-vdW and RPBE. In rev-vdW-DF2 ScI3's dose is over 10,000 times its vapour pressure at 50 to 325 °C, so it would probably just condense there. The model doesn't let it, so any growth there may be false."}]}, {"quantity": "the lowest temperature at which one dose of the precursor by itself leaves a C atom a nm² in broken ligands, in K", "methods_and_checks": ["Our own mean-field simulations of thermal ALD on one face of the film, every 25 °C from 50 to 650 °C, with rate constants from plane-wave DFT: rev-vdW-DF2's structures and vibrations, and each functional's single points. Doses are 10 Pa of the precursor for 2 s and 100 Pa of each co-reactant for 10 s. optB88-vdW is close kin to rev-vdW-DF2, and RPBE has no dispersion, which can give a molecule a false barrier to landing. The model has only the film's own surface and buries free carbon only where a quantity says so, so it can miss the decomposition that ends a real window. It assumes that by-products never return, so that an uphill cycle can run, that a dose of Si or B limits itself, and that just one layer of a compound film can react in a cycle, and mixes freely. It also assumes that H and a co-reactant's own species don't crowd the precursor's, though in DFT's layers they do. Many windows rest on that, so a note gives rev-vdW-DF2's value with shared crowding where it differs. Each cycle has its own list of steps, whose choice can change a carbon-bearing precursor's growth hundreds of times, and decide whether there is any. A full layer can jam, since a step's products need their whole size in it, which can give a false lack of growth. Growth can be very sensitive to those sizes: making one residue 7% smaller cut one cycle's a hundredfold, and giving fragments that differ only in H their own sizes, in place of one, moved some onsets by over 200 K, in several functionals alike. Growth counts as the film's where it's near its composition, the precursor doesn't go on depositing with its residues, and no one foreign solid stays favoured, with over one atom a nm² of its foreign elements on the face, through all the doses (in unlimited growth, the precursor's) of the last cycle, or of most of the last ones where they swing. One usually is after some dose, so a real film may be impure. Growth doesn't count as self-limited where a longer dose of the precursor, or of a co-reactant with Al or Zn, was found to raise the deposit steeply, to several layers. All four functionals put every checked deposition from a halide, a carbonyl or RuO4 too far uphill, by about half of its enthalpy's mean size, so a lack of growth, or etching, may be false even where they agree. This model missed our pass mark against published processes (70% of each outcome right, and temperatures within 50 K, better than guessing their median and 75% in order). So did an earlier version, whose cases guided its changes. It ran at its own doses, on flat faces, and is fitted to no case, but wasn't built blind to any. Growth counted, self-limited or not, at any temperature that the paper tried, unless one foreign solid stayed favoured. The figures are rev-vdW-DF2's. Its new cases are too few for a pass. Of 6 processes that grew the metal, it grew it in 3, but all of those are just old cases with one more dose. In 6 that grew an oxide or a nitride, it grew no metal, but nothing else either. For 7 precursors, its temperatures of decomposition were a mean 219 K from the published ones (42% of the absolute temperature; +162 K with its sign), or 120 K (23%; +40 K) if their carbon can become graphite, against 85 K for guessing their median. Many of the published ones are only upper bounds, and one is disputed. On the old cases, which are no test of the changes, it grew the metal in 19 of the 24 that did (RPBE in 4, and rev-vdW-DF2 in 2 if every adsorbate crowds every other), and wrongly in 3 of the 11 that didn't. It was off by 78 K (16%; +58 K) in 18 lowest reported temperatures of growth, against 47 K for guessing, and by 267 K (50%; +255 K) in 8 of decomposition, or 126 K (24%; +37 K) with graphite, against 86 K. Temperatures outside 50 to 650 °C count as those ends, and without graphite 9 of the 15 precursors didn't decompose below 650 °C. Most of the processes that grew the metal burn the ligands of Ru, Rh or Ir, and none confirms the model's growth from a chloride, or of a silicide or an aluminide. The model also missed our pass mark on published processes for Co, Cu, Ni, Pt, W and four nitrides, with no silicide or aluminide among them. They were listed beforehand, but the model was then changed after runs on closely related cycles, and a few weren't calculated. In rev-vdW-DF2 it grew the metal in 13 of 15 that did (7 if every adsorbate crowds every other, and 4 in RPBE), though two of those were only a Cu precursor's own decomposition. The count stayed at 13 until more of nitrogen's steps were added, which made it 14, but that came after these results had been seen, so the gain is no test. It grew the metal in just 2 of 12 more that had been set aside as poorer tests. It grew a conducting nitride in 2 of 10 that did, and only from 450 °C. Of 28 that gave an oxide, another nitride or nothing, it wrongly grew the conductor in 11 (4 with that crowding), and nothing in 14. With O₂ or O₃ as the only co-reactant, all 12 processes of Co, Cu, Ni and W really gave oxides, but it gave the metal in 7. It was off by a mean 122 K (23% of the absolute temperature; +89 K with its sign) in 11 lowest reported temperatures of growth, most of all on the nitrides, against 79 K for guessing their median. In 11 temperatures of decomposition, many only bounds and none on Cu or Ni, it was off by 264 K (51%; +264 K), or 135 K (26%; +84 K) with graphite, against 66 K. Those figures count as 650 °C the 2 that didn't grow below that, and the 7 that didn't decompose (1 with graphite)."], "members": [{"member": "Sc(Me-amd)3", "note": "None up to 923 K in RPBE. Perhaps lower in rev-vdW-DF2, r²SCAN+rVV10 and optB88-vdW. As the precursor lands, a ligand already lets go of much of its hold on the metal, so its binding includes that, and its first barriers aren't those of the whole molecule. Whether a search finds such a form is partly chance, and can make similar precursors' binding differ by over 2 eV. The precursor's carbon has no sink in the model's main runs, so any that stays shuts the face, and limits the growth by assumption. A lack of deposition by the precursor alone, or a window's upper end, is therefore no sign that it's stable. In the other limit, if its carbon can also become graphite with no barrier, which may be too easy, the precursor alone first goes on depositing at 625 °C in rev-vdW-DF2. Only bare C atoms and chains become graphite, so any other fragments can jam the face, and delay that by over 100 K.", "rev-vdW-DF2": 323.0, "r²SCAN+rVV10": 323.0, "optB88-vdW": 323.0}, {"member": "Sc(Me-amd)Cp2", "note": "None up to 923 K in RPBE. Perhaps lower in rev-vdW-DF2, r²SCAN+rVV10 and optB88-vdW. The precursor's carbon has no sink in the model's main runs, so any that stays shuts the face, and limits the growth by assumption. A lack of deposition by the precursor alone, or a window's upper end, is therefore no sign that it's stable. In the other limit, if its carbon can also become graphite with no barrier, which may be too easy, the precursor alone first goes on depositing at 575 °C in rev-vdW-DF2. Only bare C atoms and chains become graphite, so any other fragments can jam the face, and delay that by over 100 K.", "rev-vdW-DF2": 323.0, "r²SCAN+rVV10": 323.0, "optB88-vdW": 323.0}, {"member": "Sc(MeCp)3", "note": "None up to 923 K in RPBE. Any metal from the precursor by itself grows at this compound face's rates, though it would soon cover the face, so such growth may be false. As the precursor lands, a ligand already lets go of much of its hold on the metal, so its binding includes that, and its first barriers aren't those of the whole molecule. Whether a search finds such a form is partly chance, and can make similar precursors' binding differ by over 2 eV. The precursor's carbon has no sink in the model's main runs, so any that stays shuts the face, and limits the growth by assumption. A lack of deposition by the precursor alone, or a window's upper end, is therefore no sign that it's stable. In the other limit, if its carbon can also become graphite with no barrier, which may be too easy, the precursor alone first goes on depositing at 375 °C in rev-vdW-DF2. Only bare C atoms and chains become graphite, so any other fragments can jam the face, and delay that by over 100 K.", "rev-vdW-DF2": 373.0, "r²SCAN+rVV10": 373.0, "optB88-vdW": 373.0}, {"member": "Sc(N(CH3)2)3", "note": "None up to 923 K in RPBE. Perhaps lower in rev-vdW-DF2, r²SCAN+rVV10 and optB88-vdW. Any metal from the precursor by itself grows at this compound face's rates, though it would soon cover the face, so such growth may be false. The precursor's carbon has no sink in the model's main runs, so any that stays shuts the face, and limits the growth by assumption. A lack of deposition by the precursor alone, or a window's upper end, is therefore no sign that it's stable. In the other limit, if its carbon can also become graphite with no barrier, which may be too easy, the precursor alone first goes on depositing at 550 °C in rev-vdW-DF2. Only bare C atoms and chains become graphite, so any other fragments can jam the face, and delay that by over 100 K.", "rev-vdW-DF2": 323.0, "r²SCAN+rVV10": 323.0, "optB88-vdW": 323.0}, {"member": "Sc(acac)3", "note": "None up to 923 K in RPBE. Perhaps lower in rev-vdW-DF2, r²SCAN+rVV10 and optB88-vdW. The precursor's carbon has no sink in the model's main runs, so any that stays shuts the face, and limits the growth by assumption. A lack of deposition by the precursor alone, or a window's upper end, is therefore no sign that it's stable. In the other limit, if its carbon can also become graphite with no barrier, which may be too easy, the precursor alone still stops up to 650 °C in rev-vdW-DF2. Other residues, or fragments that don't reach bare C, can still shut the face, so that is no sign of stability either.", "rev-vdW-DF2": 323.0, "r²SCAN+rVV10": 323.0, "optB88-vdW": 323.0}, {"member": "ScCp2Cl", "note": "None up to 923 K in RPBE. Perhaps lower in rev-vdW-DF2 and r²SCAN+rVV10. The precursor's carbon has no sink in the model's main runs, so any that stays shuts the face, and limits the growth by assumption. A lack of deposition by the precursor alone, or a window's upper end, is therefore no sign that it's stable. In the other limit, if its carbon can also become graphite with no barrier, which may be too easy, the precursor alone first goes on depositing at 350 °C in rev-vdW-DF2. Only bare C atoms and chains become graphite, so any other fragments can jam the face, and delay that by over 100 K.", "rev-vdW-DF2": 323.0, "r²SCAN+rVV10": 323.0, "optB88-vdW": 348.0}, {"member": "ScCp3", "note": "None up to 923 K in RPBE. Perhaps lower in rev-vdW-DF2, r²SCAN+rVV10 and optB88-vdW. As the precursor lands, a ligand already lets go of much of its hold on the metal, so its binding includes that, and its first barriers aren't those of the whole molecule. Whether a search finds such a form is partly chance, and can make similar precursors' binding differ by over 2 eV. The precursor's carbon has no sink in the model's main runs, so any that stays shuts the face, and limits the growth by assumption. A lack of deposition by the precursor alone, or a window's upper end, is therefore no sign that it's stable. In the other limit, if its carbon can also become graphite with no barrier, which may be too easy, the precursor alone first goes on depositing at 350 °C in rev-vdW-DF2. Only bare C atoms and chains become graphite, so any other fragments can jam the face, and delay that by over 100 K.", "rev-vdW-DF2": 323.0, "r²SCAN+rVV10": 323.0, "optB88-vdW": 323.0}], "agreement": {"margin": 25.0, "all methods": {"on_each_member's_sign": {"agree": 7, "disagree": 0}, "on_each_pair's_order": {"agree": 5, "disagree": 0, "too_close_to_tell": 16}}, "r²SCAN+rVV10 against rev-vdW-DF2": {"on_each_member's_sign": {"agree": 7, "disagree": 0}, "on_each_pair's_order": {"agree": 6, "disagree": 0, "too_close_to_tell": 15}, "mean_difference": 0.0, "mean_absolute_difference_as_percent_of_the_mean_size": 0.0, "mean_absolute_difference_in_changes_between_members_as_percent_of_their_mean_size": null}, "optB88-vdW against rev-vdW-DF2": {"on_each_member's_sign": {"agree": 7, "disagree": 0}, "on_each_pair's_order": {"agree": 5, "disagree": 0, "too_close_to_tell": 16}, "mean_difference": 3.57, "mean_absolute_difference_as_percent_of_the_mean_size": 1.1, "mean_absolute_difference_in_changes_between_members_as_percent_of_their_mean_size": null}}}, {"quantity": "the lowest temperature at which the precursor by itself goes on depositing if its carbon can also become graphite with no barrier, in K", "methods_and_checks": ["Our own mean-field simulations of thermal ALD on one face of the film, every 25 °C from 50 to 650 °C, with rate constants from plane-wave DFT: rev-vdW-DF2's structures and vibrations, and each functional's single points. Doses are 10 Pa of the precursor for 2 s and 100 Pa of each co-reactant for 10 s. optB88-vdW is close kin to rev-vdW-DF2, and RPBE has no dispersion, which can give a molecule a false barrier to landing. The model has only the film's own surface and buries free carbon only where a quantity says so, so it can miss the decomposition that ends a real window. It assumes that by-products never return, so that an uphill cycle can run, that a dose of Si or B limits itself, and that just one layer of a compound film can react in a cycle, and mixes freely. It also assumes that H and a co-reactant's own species don't crowd the precursor's, though in DFT's layers they do. Many windows rest on that, so a note gives rev-vdW-DF2's value with shared crowding where it differs. Each cycle has its own list of steps, whose choice can change a carbon-bearing precursor's growth hundreds of times, and decide whether there is any. A full layer can jam, since a step's products need their whole size in it, which can give a false lack of growth. Growth can be very sensitive to those sizes: making one residue 7% smaller cut one cycle's a hundredfold, and giving fragments that differ only in H their own sizes, in place of one, moved some onsets by over 200 K, in several functionals alike. Growth counts as the film's where it's near its composition, the precursor doesn't go on depositing with its residues, and no one foreign solid stays favoured, with over one atom a nm² of its foreign elements on the face, through all the doses (in unlimited growth, the precursor's) of the last cycle, or of most of the last ones where they swing. One usually is after some dose, so a real film may be impure. Growth doesn't count as self-limited where a longer dose of the precursor, or of a co-reactant with Al or Zn, was found to raise the deposit steeply, to several layers. All four functionals put every checked deposition from a halide, a carbonyl or RuO4 too far uphill, by about half of its enthalpy's mean size, so a lack of growth, or etching, may be false even where they agree. This model missed our pass mark against published processes (70% of each outcome right, and temperatures within 50 K, better than guessing their median and 75% in order). So did an earlier version, whose cases guided its changes. It ran at its own doses, on flat faces, and is fitted to no case, but wasn't built blind to any. Growth counted, self-limited or not, at any temperature that the paper tried, unless one foreign solid stayed favoured. The figures are rev-vdW-DF2's. Its new cases are too few for a pass. Of 6 processes that grew the metal, it grew it in 3, but all of those are just old cases with one more dose. In 6 that grew an oxide or a nitride, it grew no metal, but nothing else either. For 7 precursors, its temperatures of decomposition were a mean 219 K from the published ones (42% of the absolute temperature; +162 K with its sign), or 120 K (23%; +40 K) if their carbon can become graphite, against 85 K for guessing their median. Many of the published ones are only upper bounds, and one is disputed. On the old cases, which are no test of the changes, it grew the metal in 19 of the 24 that did (RPBE in 4, and rev-vdW-DF2 in 2 if every adsorbate crowds every other), and wrongly in 3 of the 11 that didn't. It was off by 78 K (16%; +58 K) in 18 lowest reported temperatures of growth, against 47 K for guessing, and by 267 K (50%; +255 K) in 8 of decomposition, or 126 K (24%; +37 K) with graphite, against 86 K. Temperatures outside 50 to 650 °C count as those ends, and without graphite 9 of the 15 precursors didn't decompose below 650 °C. Most of the processes that grew the metal burn the ligands of Ru, Rh or Ir, and none confirms the model's growth from a chloride, or of a silicide or an aluminide. The model also missed our pass mark on published processes for Co, Cu, Ni, Pt, W and four nitrides, with no silicide or aluminide among them. They were listed beforehand, but the model was then changed after runs on closely related cycles, and a few weren't calculated. In rev-vdW-DF2 it grew the metal in 13 of 15 that did (7 if every adsorbate crowds every other, and 4 in RPBE), though two of those were only a Cu precursor's own decomposition. The count stayed at 13 until more of nitrogen's steps were added, which made it 14, but that came after these results had been seen, so the gain is no test. It grew the metal in just 2 of 12 more that had been set aside as poorer tests. It grew a conducting nitride in 2 of 10 that did, and only from 450 °C. Of 28 that gave an oxide, another nitride or nothing, it wrongly grew the conductor in 11 (4 with that crowding), and nothing in 14. With O₂ or O₃ as the only co-reactant, all 12 processes of Co, Cu, Ni and W really gave oxides, but it gave the metal in 7. It was off by a mean 122 K (23% of the absolute temperature; +89 K with its sign) in 11 lowest reported temperatures of growth, most of all on the nitrides, against 79 K for guessing their median. In 11 temperatures of decomposition, many only bounds and none on Cu or Ni, it was off by 264 K (51%; +264 K), or 135 K (26%; +84 K) with graphite, against 66 K. Those figures count as 650 °C the 2 that didn't grow below that, and the 7 that didn't decompose (1 with graphite)."], "members": [{"member": "Sc(Me-amd)3", "note": "No temperature can be given in r²SCAN+rVV10, optB88-vdW and RPBE. With shared crowding, 923 K. As the precursor lands, a ligand already lets go of much of its hold on the metal, so its binding includes that, and its first barriers aren't those of the whole molecule. Whether a search finds such a form is partly chance, and can make similar precursors' binding differ by over 2 eV. The precursor's carbon has no sink in the model's main runs, so any that stays shuts the face, and limits the growth by assumption. A lack of deposition by the precursor alone, or a window's upper end, is therefore no sign that it's stable. In the other limit, if its carbon can also become graphite with no barrier, which may be too easy, the precursor alone first goes on depositing at 625 °C in rev-vdW-DF2. Only bare C atoms and chains become graphite, so any other fragments can jam the face, and delay that by over 100 K.", "rev-vdW-DF2": 898.0}, {"member": "Sc(Me-amd)Cp2", "note": "No temperature can be given in r²SCAN+rVV10 and RPBE. The precursor's carbon has no sink in the model's main runs, so any that stays shuts the face, and limits the growth by assumption. A lack of deposition by the precursor alone, or a window's upper end, is therefore no sign that it's stable. In the other limit, if its carbon can also become graphite with no barrier, which may be too easy, the precursor alone first goes on depositing at 575 °C in rev-vdW-DF2. Only bare C atoms and chains become graphite, so any other fragments can jam the face, and delay that by over 100 K.", "rev-vdW-DF2": 848.0, "optB88-vdW": 923.0}, {"member": "Sc(MeCp)3", "note": "No temperature can be given in RPBE. Any metal from the precursor by itself grows at this compound face's rates, though it would soon cover the face, so such growth may be false. As the precursor lands, a ligand already lets go of much of its hold on the metal, so its binding includes that, and its first barriers aren't those of the whole molecule. Whether a search finds such a form is partly chance, and can make similar precursors' binding differ by over 2 eV. The precursor's carbon has no sink in the model's main runs, so any that stays shuts the face, and limits the growth by assumption. A lack of deposition by the precursor alone, or a window's upper end, is therefore no sign that it's stable. In the other limit, if its carbon can also become graphite with no barrier, which may be too easy, the precursor alone first goes on depositing at 375 °C in rev-vdW-DF2. Only bare C atoms and chains become graphite, so any other fragments can jam the face, and delay that by over 100 K.", "rev-vdW-DF2": 648.0, "r²SCAN+rVV10": 773.0, "optB88-vdW": 648.0}, {"member": "Sc(N(CH3)2)3", "note": "With shared crowding, 773 K. Any metal from the precursor by itself grows at this compound face's rates, though it would soon cover the face, so such growth may be false. The precursor's carbon has no sink in the model's main runs, so any that stays shuts the face, and limits the growth by assumption. A lack of deposition by the precursor alone, or a window's upper end, is therefore no sign that it's stable. In the other limit, if its carbon can also become graphite with no barrier, which may be too easy, the precursor alone first goes on depositing at 550 °C in rev-vdW-DF2. Only bare C atoms and chains become graphite, so any other fragments can jam the face, and delay that by over 100 K.", "rev-vdW-DF2": 823.0, "r²SCAN+rVV10": 923.0, "optB88-vdW": 873.0, "RPBE": 448.0}, {"member": "Sc(acac)3", "note": "No temperature can be given in rev-vdW-DF2, r²SCAN+rVV10, optB88-vdW and RPBE. The precursor's carbon has no sink in the model's main runs, so any that stays shuts the face, and limits the growth by assumption. A lack of deposition by the precursor alone, or a window's upper end, is therefore no sign that it's stable. In the other limit, if its carbon can also become graphite with no barrier, which may be too easy, the precursor alone still stops up to 650 °C in rev-vdW-DF2. Other residues, or fragments that don't reach bare C, can still shut the face, so that is no sign of stability either."}, {"member": "ScCp2Cl", "note": "No temperature can be given in RPBE. With shared crowding, 648 K. The precursor's carbon has no sink in the model's main runs, so any that stays shuts the face, and limits the growth by assumption. A lack of deposition by the precursor alone, or a window's upper end, is therefore no sign that it's stable. In the other limit, if its carbon can also become graphite with no barrier, which may be too easy, the precursor alone first goes on depositing at 350 °C in rev-vdW-DF2. Only bare C atoms and chains become graphite, so any other fragments can jam the face, and delay that by over 100 K.", "rev-vdW-DF2": 623.0, "r²SCAN+rVV10": 698.0, "optB88-vdW": 623.0}, {"member": "ScCp3", "note": "No temperature can be given in RPBE. With shared crowding, 648 K. As the precursor lands, a ligand already lets go of much of its hold on the metal, so its binding includes that, and its first barriers aren't those of the whole molecule. Whether a search finds such a form is partly chance, and can make similar precursors' binding differ by over 2 eV. The precursor's carbon has no sink in the model's main runs, so any that stays shuts the face, and limits the growth by assumption. A lack of deposition by the precursor alone, or a window's upper end, is therefore no sign that it's stable. In the other limit, if its carbon can also become graphite with no barrier, which may be too easy, the precursor alone first goes on depositing at 350 °C in rev-vdW-DF2. Only bare C atoms and chains become graphite, so any other fragments can jam the face, and delay that by over 100 K.", "rev-vdW-DF2": 623.0, "r²SCAN+rVV10": 698.0, "optB88-vdW": 598.0}], "agreement": {"margin": 25.0, "all methods but RPBE": {"on_each_member's_sign": {"agree": 5, "disagree": 0}, "on_each_pair's_order": {"agree": 6, "disagree": 0, "too_close_to_tell": 4}}, "all methods": {"on_each_member's_sign": {"agree": 5, "disagree": 0}, "on_each_pair's_order": {"agree": 6, "disagree": 0, "too_close_to_tell": 4}}, "optB88-vdW against rev-vdW-DF2": {"on_each_member's_sign": {"agree": 5, "disagree": 0}, "on_each_pair's_order": {"agree": 6, "disagree": 0, "too_close_to_tell": 4}, "mean_difference": 20.0, "mean_absolute_difference_as_percent_of_the_mean_size": 4.2, "mean_absolute_difference_in_changes_between_members_as_percent_of_their_mean_size": 38.5}, "r²SCAN+rVV10 against rev-vdW-DF2": {"on_each_member's_sign": {"agree": 4, "disagree": 0}, "on_each_pair's_order": {"agree": 3, "disagree": 0, "too_close_to_tell": 3}, "mean_difference": 93.8, "mean_absolute_difference_as_percent_of_the_mean_size": 13.8, "mean_absolute_difference_in_changes_between_members_as_percent_of_their_mean_size": 28.0}}}, {"quantity": "the width of the film's window of self-limited growth up to 400 °C, in K (25 for each temperature in it)", "methods_and_checks": ["Our own mean-field simulations of thermal ALD on one face of the film, every 25 °C from 50 to 650 °C, with rate constants from plane-wave DFT: rev-vdW-DF2's structures and vibrations, and each functional's single points. Doses are 10 Pa of the precursor for 2 s and 100 Pa of each co-reactant for 10 s. optB88-vdW is close kin to rev-vdW-DF2, and RPBE has no dispersion, which can give a molecule a false barrier to landing. The model has only the film's own surface and buries free carbon only where a quantity says so, so it can miss the decomposition that ends a real window. It assumes that by-products never return, so that an uphill cycle can run, that a dose of Si or B limits itself, and that just one layer of a compound film can react in a cycle, and mixes freely. It also assumes that H and a co-reactant's own species don't crowd the precursor's, though in DFT's layers they do. Many windows rest on that, so a note gives rev-vdW-DF2's value with shared crowding where it differs. Each cycle has its own list of steps, whose choice can change a carbon-bearing precursor's growth hundreds of times, and decide whether there is any. A full layer can jam, since a step's products need their whole size in it, which can give a false lack of growth. Growth can be very sensitive to those sizes: making one residue 7% smaller cut one cycle's a hundredfold, and giving fragments that differ only in H their own sizes, in place of one, moved some onsets by over 200 K, in several functionals alike. Growth counts as the film's where it's near its composition, the precursor doesn't go on depositing with its residues, and no one foreign solid stays favoured, with over one atom a nm² of its foreign elements on the face, through all the doses (in unlimited growth, the precursor's) of the last cycle, or of most of the last ones where they swing. One usually is after some dose, so a real film may be impure. Growth doesn't count as self-limited where a longer dose of the precursor, or of a co-reactant with Al or Zn, was found to raise the deposit steeply, to several layers. All four functionals put every checked deposition from a halide, a carbonyl or RuO4 too far uphill, by about half of its enthalpy's mean size, so a lack of growth, or etching, may be false even where they agree. This model missed our pass mark against published processes (70% of each outcome right, and temperatures within 50 K, better than guessing their median and 75% in order). So did an earlier version, whose cases guided its changes. It ran at its own doses, on flat faces, and is fitted to no case, but wasn't built blind to any. Growth counted, self-limited or not, at any temperature that the paper tried, unless one foreign solid stayed favoured. The figures are rev-vdW-DF2's. Its new cases are too few for a pass. Of 6 processes that grew the metal, it grew it in 3, but all of those are just old cases with one more dose. In 6 that grew an oxide or a nitride, it grew no metal, but nothing else either. For 7 precursors, its temperatures of decomposition were a mean 219 K from the published ones (42% of the absolute temperature; +162 K with its sign), or 120 K (23%; +40 K) if their carbon can become graphite, against 85 K for guessing their median. Many of the published ones are only upper bounds, and one is disputed. On the old cases, which are no test of the changes, it grew the metal in 19 of the 24 that did (RPBE in 4, and rev-vdW-DF2 in 2 if every adsorbate crowds every other), and wrongly in 3 of the 11 that didn't. It was off by 78 K (16%; +58 K) in 18 lowest reported temperatures of growth, against 47 K for guessing, and by 267 K (50%; +255 K) in 8 of decomposition, or 126 K (24%; +37 K) with graphite, against 86 K. Temperatures outside 50 to 650 °C count as those ends, and without graphite 9 of the 15 precursors didn't decompose below 650 °C. Most of the processes that grew the metal burn the ligands of Ru, Rh or Ir, and none confirms the model's growth from a chloride, or of a silicide or an aluminide. The model also missed our pass mark on published processes for Co, Cu, Ni, Pt, W and four nitrides, with no silicide or aluminide among them. They were listed beforehand, but the model was then changed after runs on closely related cycles, and a few weren't calculated. In rev-vdW-DF2 it grew the metal in 13 of 15 that did (7 if every adsorbate crowds every other, and 4 in RPBE), though two of those were only a Cu precursor's own decomposition. The count stayed at 13 until more of nitrogen's steps were added, which made it 14, but that came after these results had been seen, so the gain is no test. It grew the metal in just 2 of 12 more that had been set aside as poorer tests. It grew a conducting nitride in 2 of 10 that did, and only from 450 °C. Of 28 that gave an oxide, another nitride or nothing, it wrongly grew the conductor in 11 (4 with that crowding), and nothing in 14. With O₂ or O₃ as the only co-reactant, all 12 processes of Co, Cu, Ni and W really gave oxides, but it gave the metal in 7. It was off by a mean 122 K (23% of the absolute temperature; +89 K with its sign) in 11 lowest reported temperatures of growth, most of all on the nitrides, against 79 K for guessing their median. In 11 temperatures of decomposition, many only bounds and none on Cu or Ni, it was off by 264 K (51%; +264 K), or 135 K (26%; +84 K) with graphite, against 66 K. Those figures count as 650 °C the 2 that didn't grow below that, and the 7 that didn't decompose (1 with graphite)."], "members": [{"member": "Sc(Me-amd)3", "note": "As the precursor lands, a ligand already lets go of much of its hold on the metal, so its binding includes that, and its first barriers aren't those of the whole molecule. Whether a search finds such a form is partly chance, and can make similar precursors' binding differ by over 2 eV. The precursor's carbon has no sink in the model's main runs, so any that stays shuts the face, and limits the growth by assumption. A lack of deposition by the precursor alone, or a window's upper end, is therefore no sign that it's stable. In the other limit, if its carbon can also become graphite with no barrier, which may be too easy, the precursor alone first goes on depositing at 625 °C in rev-vdW-DF2. Only bare C atoms and chains become graphite, so any other fragments can jam the face, and delay that by over 100 K.", "rev-vdW-DF2": 0.0, "r²SCAN+rVV10": 0.0, "optB88-vdW": 0.0, "RPBE": 0.0}, {"member": "Sc(Me-amd)Cp2", "note": "The precursor's carbon has no sink in the model's main runs, so any that stays shuts the face, and limits the growth by assumption. A lack of deposition by the precursor alone, or a window's upper end, is therefore no sign that it's stable. In the other limit, if its carbon can also become graphite with no barrier, which may be too easy, the precursor alone first goes on depositing at 575 °C in rev-vdW-DF2. Only bare C atoms and chains become graphite, so any other fragments can jam the face, and delay that by over 100 K.", "rev-vdW-DF2": 0.0, "r²SCAN+rVV10": 0.0, "optB88-vdW": 0.0, "RPBE": 0.0}, {"member": "Sc(MeCp)3", "note": "Any metal from the precursor by itself grows at this compound face's rates, though it would soon cover the face, so such growth may be false. As the precursor lands, a ligand already lets go of much of its hold on the metal, so its binding includes that, and its first barriers aren't those of the whole molecule. Whether a search finds such a form is partly chance, and can make similar precursors' binding differ by over 2 eV. The precursor's carbon has no sink in the model's main runs, so any that stays shuts the face, and limits the growth by assumption. A lack of deposition by the precursor alone, or a window's upper end, is therefore no sign that it's stable. In the other limit, if its carbon can also become graphite with no barrier, which may be too easy, the precursor alone first goes on depositing at 375 °C in rev-vdW-DF2. Only bare C atoms and chains become graphite, so any other fragments can jam the face, and delay that by over 100 K.", "rev-vdW-DF2": 0.0, "r²SCAN+rVV10": 0.0, "optB88-vdW": 0.0, "RPBE": 0.0}, {"member": "Sc(N(CH3)2)3", "note": "Any metal from the precursor by itself grows at this compound face's rates, though it would soon cover the face, so such growth may be false. The precursor's carbon has no sink in the model's main runs, so any that stays shuts the face, and limits the growth by assumption. A lack of deposition by the precursor alone, or a window's upper end, is therefore no sign that it's stable. In the other limit, if its carbon can also become graphite with no barrier, which may be too easy, the precursor alone first goes on depositing at 550 °C in rev-vdW-DF2. Only bare C atoms and chains become graphite, so any other fragments can jam the face, and delay that by over 100 K.", "rev-vdW-DF2": 0.0, "r²SCAN+rVV10": 0.0, "optB88-vdW": 0.0, "RPBE": 0.0}, {"member": "Sc(acac)3", "note": "The precursor's carbon has no sink in the model's main runs, so any that stays shuts the face, and limits the growth by assumption. A lack of deposition by the precursor alone, or a window's upper end, is therefore no sign that it's stable. In the other limit, if its carbon can also become graphite with no barrier, which may be too easy, the precursor alone still stops up to 650 °C in rev-vdW-DF2. Other residues, or fragments that don't reach bare C, can still shut the face, so that is no sign of stability either.", "rev-vdW-DF2": 0.0, "r²SCAN+rVV10": 0.0, "optB88-vdW": 0.0, "RPBE": 0.0}, {"member": "ScBr3", "note": "In rev-vdW-DF2 ScBr3's dose is over 10,000 times its vapour pressure at 50 to 325 °C, so it would probably just condense there. The model doesn't let it, so any growth there may be false. ", "rev-vdW-DF2": 0.0, "r²SCAN+rVV10": 0.0, "optB88-vdW": 0.0, "RPBE": 0.0}, {"member": "ScCl3", "note": "In rev-vdW-DF2 ScCl3's dose is over 10,000 times its vapour pressure at 50 to 350 °C, so it would probably just condense there. The model doesn't let it, so any growth there may be false. ", "rev-vdW-DF2": 0.0, "r²SCAN+rVV10": 0.0, "optB88-vdW": 0.0, "RPBE": 0.0}, {"member": "ScCp2Cl", "note": "The precursor's carbon has no sink in the model's main runs, so any that stays shuts the face, and limits the growth by assumption. A lack of deposition by the precursor alone, or a window's upper end, is therefore no sign that it's stable. In the other limit, if its carbon can also become graphite with no barrier, which may be too easy, the precursor alone first goes on depositing at 350 °C in rev-vdW-DF2. Only bare C atoms and chains become graphite, so any other fragments can jam the face, and delay that by over 100 K.", "rev-vdW-DF2": 0.0, "r²SCAN+rVV10": 0.0, "optB88-vdW": 0.0, "RPBE": 0.0}, {"member": "ScCp3", "note": "As the precursor lands, a ligand already lets go of much of its hold on the metal, so its binding includes that, and its first barriers aren't those of the whole molecule. Whether a search finds such a form is partly chance, and can make similar precursors' binding differ by over 2 eV. The precursor's carbon has no sink in the model's main runs, so any that stays shuts the face, and limits the growth by assumption. A lack of deposition by the precursor alone, or a window's upper end, is therefore no sign that it's stable. In the other limit, if its carbon can also become graphite with no barrier, which may be too easy, the precursor alone first goes on depositing at 350 °C in rev-vdW-DF2. Only bare C atoms and chains become graphite, so any other fragments can jam the face, and delay that by over 100 K.", "rev-vdW-DF2": 0.0, "r²SCAN+rVV10": 0.0, "optB88-vdW": 0.0, "RPBE": 0.0}, {"member": "ScI3", "note": "In rev-vdW-DF2 ScI3's dose is over 10,000 times its vapour pressure at 50 to 325 °C, so it would probably just condense there. The model doesn't let it, so any growth there may be false. ", "rev-vdW-DF2": 0.0, "r²SCAN+rVV10": 0.0, "optB88-vdW": 0.0, "RPBE": 0.0}], "agreement": {"margin": 25.0, "all methods but RPBE": {"on_each_member's_sign": {"agree": 0, "disagree": 0, "too_close_to_tell": 10}, "on_each_pair's_order": {"agree": 0, "disagree": 0, "too_close_to_tell": 45}}, "all methods": {"on_each_member's_sign": {"agree": 0, "disagree": 0, "too_close_to_tell": 10}, "on_each_pair's_order": {"agree": 0, "disagree": 0, "too_close_to_tell": 45}}, "r²SCAN+rVV10 against rev-vdW-DF2": {"on_each_member's_sign": {"agree": 0, "disagree": 0, "too_close_to_tell": 10}, "on_each_pair's_order": {"agree": 0, "disagree": 0, "too_close_to_tell": 45}, "mean_difference": 0.0, "mean_absolute_difference_as_percent_of_the_mean_size": null, "mean_absolute_difference_in_changes_between_members_as_percent_of_their_mean_size": null}, "optB88-vdW against rev-vdW-DF2": {"on_each_member's_sign": {"agree": 0, "disagree": 0, "too_close_to_tell": 10}, "on_each_pair's_order": {"agree": 0, "disagree": 0, "too_close_to_tell": 45}, "mean_difference": 0.0, "mean_absolute_difference_as_percent_of_the_mean_size": null, "mean_absolute_difference_in_changes_between_members_as_percent_of_their_mean_size": null}, "RPBE against rev-vdW-DF2": {"on_each_member's_sign": {"agree": 0, "disagree": 0, "too_close_to_tell": 10}, "on_each_pair's_order": {"agree": 0, "disagree": 0, "too_close_to_tell": 45}, "mean_difference": 0.0, "mean_absolute_difference_as_percent_of_the_mean_size": null, "mean_absolute_difference_in_changes_between_members_as_percent_of_their_mean_size": null}}}]}